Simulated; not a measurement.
{"material": "I4₁/amd Mo₂N(001) on Fm-3m PbS(100)", "family": "metals on semiconductors and insulators", "design": {"substrate": "PbS", "film": "Mo2N", "fit": 1}, "method": "One abrupt interface between two stoichiometric slabs in vacuum, at 0 K, with the film strained to the substrate. Indices are on the axes of each space group's standard setting. Each crystal was relaxed beforehand in r²SCAN+rVV10 in VASP. The learned potential PET-MAD ranked its faces and endings, and with D3 chose the arrangement, and but for magnetic metals and some other magnets set the film's thinning and inner displacements and each slab's far face, which DFT holds as they are. r²SCAN+rVV10 in our DFT code (PAW, 480 eV, dipole correction) relaxed up to 6 Å on each side of the interface, and the same atoms of each slab alone, for up to three pairs of endings. The values are those of the pair with the highest work of separation less the cost of its two cuts, which is the potential's less what the bare slabs gain in DFT. Band edges are those of the unstrained bulk crystals in HSE06, plus any spin–orbit shift, lined up by the atoms' potentials in each slab's middle, and followed to the interface along any field there. The spin–orbit shifts of PbS are HSE06's own, on that build. They're how far the whole zone's edges move, against the mean potential, when the coupling is turned on.", "check_against_measurements": {"summary": "The barriers were compared with published measurements on 249 pairs, whatever face was measured and with a pair's two barriers related by its measured gap, and were 0.45 eV off for electrons and 0.53 for holes (root mean square), with the largest misses on wide gaps. Their differences between two substrates under one metal beat predicting none, though for electrons only narrowly without the gaps of over 5 eV, but those between two metals on one substrate didn't: they were 0.44 eV off against 0.38, though 70% of those measured at 0.2 eV or more had the right sign. The works were compared with those of 62 pairs, mostly from liquid drops on ceramics or glass and then raised by 28% (the median by which the solid metals' calculated surface energies exceed their liquids' measured surface tensions), and were 0.76 J/m² too high on average, most of all on nitrides, SiC and diamond, and their differences were worse than predicting none (1.04 against 0.54 J/m²). The dipole is unchecked. Where two metals' barriers were calculated to differ by 0.65 eV or more, the measured difference was typically a third of that, so a ranking of metals is the calculation's, and may not hold in real contacts. The 25 electron barriers that were calculated at 0.6 eV or less, with 1.5 eV or more for holes, were 0.5 eV too low on average. About a fifth of the library was added after this comparison: most of its magnets, ordered alloys and semimetals, every crystal of over 24 atoms, and those with Pr, Nd or a noble gas. Eleven electron barriers with those metals, seven of them Cr's, were then 0.77 eV off, or 0.43 without Cr on BN, which was 2.2 eV too low. Three more were stopped unfinished.", "properties": {"electron barrier": {"bar": "missed, with an error in a change of substrate of 0.63 eV, against a bar of 0.40 and 1.31 for predicting no change", "least_change_taken_as_resolved": "0.65 eV"}, "hole barrier": {"bar": "missed, with an error in a change of substrate of 0.80 eV, against a bar of 0.40 and 1.71 for predicting no change", "least_change_taken_as_resolved": "0.8 eV"}}, "failed": {"a barrier's change between two metals on one substrate": "an error of 0.44 eV, against a bar of 0.40 and 0.38 for predicting no change", "work of separation": "an error in a change of 1.04 J/m², against a bar of 0.45 and 0.54 for predicting no change"}}, "known_limit": "Against measurements of liquid metals on crystals with a gap, this method's works of separation did worse than predicting no change. They are those of ideal, clean faces, and can be many times the measured ones, above all on diamond, SiC and nitrides. Our DFT code often warns that a k-mesh, which is shifted off Γ, lacks the crystal's symmetry. For 107 bulk crystals with that warning, the HSE06 gaps were within 0.1 eV of VASP's. Its effect on the slabs is untested.", "warnings": ["Nothing tests how far the two crystals would react in time, or whether this interface could be grown. Other faces, endings or oxygen contents can give very different values."], "caution": "Some of these results are doubtful; see the notes after them.", "substrate": {"formula": "PbS", "space_group": "Fm-3m", "lattice_lengths_A": [5.944, 5.944, 5.944], "face": "(100)", "cells_in_the_ending": 1, "outer_planes_before_relaxing": "PbS, PbS at 3.0 Å", "on_the_relaxed_bare_face": "each element's outermost atom lies at a depth of 0.0 Å for Pb and 0.0 Å for S", "hse06_gap_eV": 0.3, "r2scan_rvv10_gap_without_spin_orbit_coupling_eV": 0.59, "spin_orbit_coupling_included": true, "bare_ionisation_energy_eV": 4.4, "bare_electron_affinity_eV": 4.1}, "film": {"formula": "Mo2N", "space_group": "I4_1/amd", "lattice_lengths_A": [4.255, 4.255, 7.913], "face": "(001)", "cells_in_the_ending": 1, "outer_planes_before_relaxing": "Mo₂N, Mo₂N at 2.1 Å", "on_the_relaxed_bare_face": "each element's outermost atom lies at a depth of 0.0 Å for N and 0.3 Å for Mo", "note": "The lattice lengths are the unstrained crystal's, and the bare levels the strained film's.", "bare_work_function_eV": 3.71}, "fit": "1 cell of Mo₂N(001) on 1 of PbS(100), with [010] along [011], in 17.7 Å² and 34 atoms; the film is strained by −1.2% and −1.2% in the plane and +2.9% along its normal", "values": {"electron_barrier_eV": null, "hole_barrier_eV": null, "work_of_separation_J_per_m2": 1.61, "shortest_distance_across_A": 2.54, "interface_dipole_eV": null}, "standard_errors": {"electron_barrier_eV": null, "hole_barrier_eV": null, "interface_dipole_eV": null}, "definitions": {"electron_barrier_eV": "The substrate's conduction edge less the Fermi level.", "hole_barrier_eV": "The Fermi level less the substrate's valence edge.", "work_of_separation_J_per_m2": "The energy to part the interface into two relaxed slabs, with the film still strained.", "shortest_distance_across_A": "The shortest distance between an atom of the substrate and one of the film.", "interface_dipole_eV": "How far joining raises the film's levels against the substrate's, from where a common vacuum level puts them.", "standard_errors": "Rough allowances for tied endings, a field in a slab, charge in r²SCAN's bands or a semimetal's gap on the k-mesh. They aren't statistical, and leave out the method's own error."}, "search": ["the learned potential PET-MAD, with D3's dispersion, relaxed 32 placings, and has a work of separation of 1.52 J/m² for this one", "PbS ends, before relaxing and in one cell of its face, in PbS, PbS at 3.0 Å", "Mo₂N ends, before relaxing and in one cell of its face, in Mo₂N, Mo₂N at 2.1 Å"], "other_endings": [], "bonding": "shortest distance across 2.54 Å (Mo–S, the film's atom first); contacts within 1.17 times their covalent radii and 0.7 Å of both atoms' shortest: Mo–S 5.7 per nm² at 2.54 Å, Mo–Pb 5.7 per nm² at 2.89 Å", "structure": {"cell_A": [[4.203, 0.0, 0.0], [0.0, 4.203, 0.0], [0.0, 0.0, 48.0]], "symbols": "Pb S Pb S Pb S Pb S Pb S Pb S Pb S Pb S Mo N Mo Mo N Mo Mo N Mo Mo N Mo Mo N Mo Mo N Mo", "substrate_atoms": 16, "positions_from_the_learned_potential_A": [[2.11, 2.1, 7.11], [0.01, 0.01, 7.15], [0.0, 4.2, 9.93], [2.11, 2.1, 9.88], [2.1, 2.1, 13.04], [0.0, 0.0, 13.04], [0.0, 0.0, 16.01], [2.1, 2.1, 16.01], [2.1, 2.1, 18.98], [0.0, 0.0, 18.98], [0.0, 0.0, 21.95], [2.1, 2.1, 21.95], [2.09, 2.09, 24.86], [0.01, 4.19, 24.9], [4.19, 4.19, 27.84], [2.08, 2.04, 27.93], [2.08, 4.1, 40.58], [2.09, 1.99, 40.89], [4.19, 2.0, 40.55], [4.19, 4.09, 38.84], [2.08, 4.09, 38.57], [2.09, 1.99, 38.7], [4.18, 2.0, 36.56], [4.19, 4.1, 36.72], [2.09, 4.1, 36.46], [2.09, 1.99, 34.73], [4.19, 2.0, 34.47], [4.19, 4.1, 34.64], [2.08, 4.1, 32.51], [2.08, 1.99, 32.65], [4.19, 2.01, 32.34], [4.19, 4.1, 30.7], [2.08, 4.14, 30.4], [2.08, 2.04, 30.51]], "relaxed_positions_A": [[2.11, 2.1, 7.11], [0.01, 0.01, 7.15], [0.0, 4.2, 9.93], [2.11, 2.1, 9.88], [2.1, 2.1, 13.04], [0.0, 0.0, 13.04], [0.0, 0.0, 16.01], [2.1, 2.1, 16.01], [2.1, 2.1, 18.98], [0.0, 0.0, 18.98], [0.0, 0.0, 21.95], [2.1, 2.1, 21.95], [2.1, 2.15, 24.85], [-0.0, 4.19, 24.85], [4.19, 4.58, 27.85], [2.09, 2.18, 27.97], [2.09, 4.11, 40.57], [2.1, 2.0, 40.88], [4.2, 2.01, 40.54], [4.19, 4.1, 38.82], [2.09, 4.1, 38.56], [2.09, 2.0, 38.69], [4.19, 2.01, 36.54], [4.19, 4.11, 36.71], [2.09, 4.11, 36.45], [2.09, 2.0, 34.72], [4.19, 1.98, 34.44], [4.19, 4.08, 34.6], [2.09, 4.09, 32.53], [2.09, 1.98, 32.64], [4.19, 1.95, 32.3], [4.19, 4.07, 30.69], [2.09, 4.09, 30.44], [2.09, 1.99, 30.5]], "largest_force_eV_per_A": 0.059}, "notes_on_the_results": {"warnings": ["Spin–orbit coupling may close or invert PbS's gap, so its edges may be out by a few tenths of an eV.", "The Fermi level has reached r²SCAN's own conduction band, whose carriers hold it back, so the barriers are less sure. The edges are read just behind the relaxed atoms.", "The comparison with measurements had no search of the whole zone, and took every spin–orbit shift from r²SCAN, so it doesn't test how the edges of PbS are found here."], "why_null": "Values of electron_barrier_eV, hole_barrier_eV and interface_dipole_eV that aren't known to be sound are left out."}, "run_times": ["structure search with the learned potential PET-MAD and D3 (34 atoms): 79 s on 16 vCPUs (AMD EPYC).", "r²SCAN+rVV10 potentials and edges of a bulk crystal in our DFT code (2 atoms): 5 s on 16 vCPUs (AMD EPYC).", "HSE06 band edges of a bulk crystal in our DFT code (2 atoms): 8 s on 16 vCPUs (AMD EPYC).", "r²SCAN+rVV10 relaxation of a slab in our DFT code, 3 runs (16 to 34 atoms): 15 to 84 s each on 16 vCPUs (AMD EPYC, Intel Xeon).", "r²SCAN+rVV10 single point of a slab in our DFT code, 3 runs (16 to 34 atoms): 12 to 96 s each on 16 vCPUs (AMD EPYC, Intel Xeon).", "HSE06 band edges of PbS, at listed points and over the zone, in our DFT code (2 atoms): 9 s on 16 vCPUs (AMD EPYC).", "HSE06 band edges of PbS over the zone, without and with spin–orbit coupling, each started from r²SCAN, in our DFT code (2 atoms): 54 s on 16 vCPUs (Intel Xeon)."]}